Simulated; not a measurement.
{"formula": "InZr2(PO4)3", "space_group": "R-3c", "property": "phonon spectrum", "method": {"name": "harmonic phonons by finite displacements in r²SCAN", "program": "The DFT code for the forces and phonopy 4.13 for the interpolation, with our own scripts for the force constants and sums", "known_error": "In our tests of r²SCAN on insulators without moments, the highest optical frequency at Γ, without any longitudinal shift, was typically 1.3% from the measured one (91 crystals) and the entropy at 298 K 1.2% (62), with nine in ten within about 6 and 4%, but one soft polar mode was 30% too low."}, "notes": ["The force constants are from frozen waves at 4 distinct wavevectors, on a superlattice that is at least 17 Å across.", "The LO–TO splitting is from Born charges and ε∞ found by perturbation theory with r²SCAN.", "The optical frequencies at Γ are without the shift of the longitudinal modes.", "The sums over the modes are given whether or not the crystal survives to each temperature, and leave out anharmonicity and thermal expansion.", "An instability between the calculated wavevectors could be missed, as could a weak one to a uniform strain.", "The Debye temperature is that of a Debye spectrum with the same mean frequency, and can lie far from the usual one, which rests on the sound waves.", "The dispersion's lines are in the reciprocal axes of the conventional cell, and run from Γ up to the wave that doubles the primitive cell. A point with * is interpolated, which is least sure for the lowest branches, and can make a real mode imaginary. At ζ = 0 the longitudinal modes have their shift for that direction. Only the lowest and the highest modes are listed, and … stands for the rest.", "Wavevectors q are in the reciprocal axes of the conventional cell.", "The remaining notes are on the crystal's structure and ground state.", "The gap in r²SCAN is typically 20 to 30% too narrow, by our tests."], "values": {"has_imaginary_modes": false, "highest_frequency_cm-1": 1219, "optical_frequencies_at_gamma_cm-1": [32, 32, 38, 38, 38, 39, 55, 70, 70, 106, 106, 117, 117, 123, 126, 126, 128, 139, 142, 144, 144, 146, 152, 153, 153, 172, 172, 186, 195, 195, 204, 204, 230, 232, 235, 235, 257, 257, 266, 281, 281, 285, 285, 288, 292, 297, 297, 297, 307, 307, 358, 371, 371, 395, 395, 403, 403, 409, 413, 425, 425, 429, 430, 547, 547, 547, 547, 553, 556, 556, 560, 565, 578, 578, 581, 620, 623, 623, 626, 626, 647, 1000, 1000, 1005, 1005, 1006, 1006, 1011, 1011, 1015, 1017, 1024, 1024, 1026, 1029, 1029, 1049, 1049, 1051, 1051, 1052, 1076, 1182, 1190, 1213], "highest_longitudinal_frequency_at_gamma_cm-1": 1219, "frequencies_at_zone_boundary_cm-1": {"q = (0, 1/2, 1)": [28, 28, 30, 32, 35, 56, 61, 66, 74, 75, 81, 84, 86, 91, 93, 103, 105, 105, 108, 111, 122, 128, 136, 143, 145, 154, 158, 174, 180, 188, 191, 201, 204, 214, 218, 222, 229, 230, 243, 244, 251, 252, 284, 284, 285, 295, 297, 300, 304, 311, 318, 319, 324, 325, 380, 382, 384, 389, 400, 405, 415, 420, 420, 428, 431, 432, 545, 548, 552, 553, 558, 560, 561, 564, 565, 572, 573, 576, 618, 623, 625, 630, 638, 644, 1001, 1001, 1004, 1006, 1007, 1009, 1010, 1011, 1015, 1018, 1023, 1028, 1030, 1030, 1048, 1050, 1052, 1058, 1058, 1058, 1156, 1192, 1195, 1208], "q = (1/2, 0, 1/2)": [30, 30, 32, 32, 40, 40, 51, 51, 74, 74, 84, 84, 96, 96, 105, 105, 112, 112, 125, 125, 144, 144, 153, 153, 168, 168, 172, 172, 180, 180, 194, 194, 202, 202, 210, 210, 212, 212, 223, 223, 235, 235, 283, 283, 291, 291, 301, 301, 309, 309, 321, 321, 343, 343, 381, 381, 396, 396, 400, 400, 416, 416, 423, 423, 429, 429, 548, 548, 555, 555, 556, 556, 561, 561, 571, 571, 575, 575, 623, 623, 624, 624, 640, 640, 1002, 1002, 1003, 1003, 1006, 1006, 1010, 1010, 1019, 1019, 1026, 1026, 1029, 1029, 1052, 1052, 1052, 1052, 1060, 1060, 1176, 1176, 1200, 1200], "q = (0, 0, 3/2)": [30, 30, 30, 30, 47, 47, 65, 65, 86, 86, 86, 86, 98, 98, 98, 98, 125, 125, 125, 125, 127, 127, 140, 140, 172, 172, 172, 172, 174, 174, 191, 191, 212, 212, 212, 212, 220, 220, 220, 220, 239, 239, 289, 289, 289, 289, 290, 290, 302, 302, 302, 302, 382, 382, 382, 382, 393, 393, 415, 415, 415, 415, 419, 419, 432, 432, 551, 551, 551, 551, 557, 557, 565, 565, 565, 565, 573, 573, 625, 625, 625, 625, 638, 638, 1003, 1003, 1003, 1003, 1006, 1006, 1006, 1006, 1012, 1012, 1029, 1029, 1029, 1029, 1050, 1050, 1050, 1050, 1064, 1064, 1173, 1173, 1208, 1208]}, "dispersion_cm-1": {"(ζ, 0, 0)": {"ζ = 0": [0, 0, 0, 32, 32, 38, 38, 39, 45, 55, 70, 70, 106, 106, 117, 117, 123, 126, 126, 128, "…", 1076, 1167, 1182, 1190, 1213], "ζ = 3/4*": [28, 30, 31, 32, 40, 55, 60, 61, 72, 75, 80, 87, 89, 94, 104, "…", 1067, 1157, 1191, 1197, 1209], "ζ = 3/2": [28, 28, 30, 32, 35, 56, 61, 66, 74, 75, 81, 84, 86, 91, 93, 103, "…", 1058, 1156, 1192, 1195, 1208]}, "(ζ, ζ, 0)": {"ζ = 0": [0, 0, 0, 32, 32, 38, 38, 39, 45, 55, 70, 70, 106, 106, 117, 117, 123, 126, 126, 128, "…", 1076, 1167, 1182, 1190, 1213], "ζ = 1/3*": [27, 30, 31, 33, 34, 49, 53, 57, 65, 72, 75, 78, 89, 100, 101, "…", 1058, 1168, 1187, 1190, 1206], "ζ = 1/2": [28, 28, 30, 32, 35, 56, 61, 66, 74, 75, 81, 84, 86, 91, 93, 103, "…", 1058, 1156, 1192, 1195, 1208]}, "(0, 0, ζ)": {"ζ = 0": [0, 0, 0, 32, 32, 38, 38, 39, 55, 70, 70, 82, 106, 106, 117, 117, 123, 126, 126, 129, 139, 144, 144, 146, "…", 1076, 1118, 1190, 1213, 1219], "ζ = 3/4*": [28, 28, 31, 33, 33, 54, 54, 59, 62, 77, 77, 81, 95, 95, 98, 115, 115, 129, 129, 133, 139, 139, 139, "…", 1071, 1136, 1196, 1203, 1217], "ζ = 3/2": [30, 30, 30, 30, 47, 47, 65, 65, 86, 86, 86, 86, 98, 98, 98, 98, 125, 125, 125, 125, 127, 127, 140, 140, 172, 172, 172, 172, 174, 174, 191, 191, 212, 212, 212, 212, 220, 220, 220, 220, 239, 239, 289, 289, 289, 289, "…", 1029, 1029, 1029, 1029, 1050, 1050, 1050, 1050, 1064, 1064, 1173, 1173, 1208, 1208]}}, "density_of_states": {"bin_width_cm-1": 100, "percent_of_modes": [13, 16, 15, 10, 7, 11, 6, 0, 0, 0, 18, 2, 1]}, "mean_frequency_cm-1": 463, "mean_frequency_by_element_cm-1": {"In": 41, "Zr": 232, "P": 651, "O": 490}, "debye_temperature_of_the_mean_frequency_K": 889, "widest_gap_cm-1": 352, "branch_groups": [{"branches": 42, "range_cm-1": [0, 266], "kinetic_energy_percent": {"O": 57, "Zr": 20, "In": 14}}, {"branches": 24, "range_cm-1": [280, 435], "kinetic_energy_percent": {"O": 83, "Zr": 13}}, {"branches": 12, "range_cm-1": [544, 581], "kinetic_energy_percent": {"O": 59, "P": 38}}, {"branches": 6, "range_cm-1": [618, 647], "kinetic_energy_percent": {"O": 66, "P": 31}}, {"branches": 14, "range_cm-1": [999, 1032], "kinetic_energy_percent": {"O": 62, "P": 37}}, {"branches": 6, "range_cm-1": [1048, 1076], "kinetic_energy_percent": {"O": 96}}, {"branches": 4, "range_cm-1": [1118, 1219], "kinetic_energy_percent": {"O": 66, "P": 34}}], "zero_point_energy_meV_per_atom": 86.2, "vibrational_free_energy_meV_per_atom": {"50 K": 86, "100 K": 83, "200 K": 72, "298 K": 55, "600 K": -31, "1000 K": -197}, "vibrational_entropy_J_per_K_mol_atoms": {"50 K": 2.7, "100 K": 6.7, "200 K": 14.1, "298 K": 20.1, "600 K": 33.7, "1000 K": 45.3}, "isochoric_heat_capacity_J_per_K_mol_atoms": {"50 K": 3.9, "100 K": 8.0, "200 K": 13.4, "298 K": 16.8, "600 K": 21.7, "1000 K": 23.6}, "isochoric_specific_heat_at_298_K_J_per_g_K": 0.519, "mean_on_site_force_constant_N_per_m": {"In": 20, "Zr": 386, "P": 1002, "O": 343}, "rms_displacement_along_one_axis_at_298_K_Å": {"In": 0.23, "Zr": 0.068, "P": 0.075, "O": 0.121}, "rms_displacement_along_one_axis_at_0_K_Å": {"In": 0.065, "Zr": 0.034, "P": 0.04, "O": 0.065}, "rms_displacement_by_axis_at_298_K_Å": {"In": {"c": 0.188, "perpendicular to c": 0.249}, "Zr": {"c": 0.065, "perpendicular to c": 0.07}, "P": {"c": 0.074, "perpendicular to c": 0.075}, "O": {"c": 0.118, "perpendicular to c": 0.123}}}, "structure": {"cell": {"a": 8.738, "c": 24.357}, "sites": [["In", "6b", 0, 0, 0], ["Zr", "12c", 0, 0, 0.1506], ["P", "18e", 0.2858, 0, 0.25], ["O", "36f", 0.0261, 0.2005, 0.9019], ["O", "36f", 0.0491, 0.2122, 0.2002]], "relaxed_in": "r²SCAN", "starting_structure": "a guess, made by putting other elements into another crystal's structure, and relaxing or resizing it with learned potentials"}, "ground_state": {"method": "r²SCAN", "program": "dft", "energy_above_hull_meV_per_atom": 0, "magnetic_order": "none"}, "notes_on_the_results": {"notes": ["The zone's boundary is listed only where a wave doubles the cell. The softest mode there has 93% of its kinetic energy on In, and moves the atoms mostly perpendicular to c. In moves furthest."]}, "run_times": {"this_property": ["r²SCAN single point (36 atoms, 32 k-points): 25 s on 4 vCPUs (AMD EPYC).", "r²SCAN single point, 85 runs: from 15 s (36 atoms, 32 k-points) to 36 s (72 atoms, 16 k-points) on 16 vCPUs (AMD EPYC), summing to 40 min.", "r²SCAN DFPT permittivity and Born charges with their ground state (36 atoms, 25 k-points, further k-points of its own for the field's response): 23 s on 16 vCPUs (AMD EPYC).", "phonopy, phonon spectrum and thermal properties from given force constants (36 atoms): 13 s on 4 vCPUs (AMD EPYC).", "phonopy, phonon density of states from given force constants (36 atoms): 5 s on 4 vCPUs (AMD EPYC).", "phonopy, phonon dispersion from given force constants (36 atoms): 2 s on 4 vCPUs (AMD EPYC).", "Together these used 11 vCPU-hours."]}}